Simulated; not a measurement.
{"material": "P31c Si₃N₄(10-10) on Fm-3m PbTe(110)", "family": "junctions of semiconductors and insulators", "design": {"substrate": "PbTe", "film": "Si3N4 P31c", "fit": 1}, "method": "One abrupt interface between two stoichiometric slabs in vacuum, at 0 K, with the film strained to the substrate. Indices are on the axes of each space group's standard setting. Each crystal was relaxed beforehand in r²SCAN+rVV10 in VASP. The learned potential PET-MAD ranked its faces and endings, and with D3 chose the arrangement, and but for magnetic metals and some other magnets set the film's thinning and inner displacements and each slab's far face, which DFT holds as they are. r²SCAN+rVV10 in our DFT code (PAW, 480 eV, dipole correction) relaxed up to 6 Å on each side of the interface, and the same atoms of each slab alone, for up to three pairs of endings. The values are those of the pair with the highest work of separation less the cost of its two cuts, which is the potential's less what the bare slabs gain in DFT. Band edges are those of the unstrained bulk crystals in HSE06, plus any spin–orbit shift, lined up by the atoms' potentials in each slab's middle, and followed to the interface along any field there. The spin–orbit shifts of PbTe are HSE06's own, on that build. They're how far the whole zone's edges move, against the mean potential, when the coupling is turned on.", "check_against_measurements": {"summary": "The valence offsets were compared with published measurements on 103 pairs, whatever face was measured, and the conduction offsets on 40, many of them derived from measured gaps. They were 0.91 and 0.93 eV off (root mean square). Half of the valence offsets were within 0.38 eV, but 19 missed by over 1 eV, and the worst by 3.9 eV. Sorted afterwards, those with a face that is said to be made neutral by a partly filled plane, or with a warning of a field, did no better than predicting no change, and those with a gap of over 6 eV were about 1.2 eV off. The work and the dipole are unchecked. About a fifth of the library was added after this comparison: most of its magnets, ordered alloys and semimetals, every crystal of over 24 atoms, and those with Pr, Nd or a noble gas.", "properties": {"valence offset": {"bar": "missed, with a mean error in a change of 0.92 eV, against a bar of 0.35 and 1.76 for predicting no change", "least_change_taken_as_resolved": "0.95 eV"}, "conduction offset": {"bar": "missed, with a mean error in a change of 0.70 eV, against a bar of 0.35 and 1.42 for predicting no change", "least_change_taken_as_resolved": "0.95 eV"}}}, "known_limit": "Our DFT code often warns that a k-mesh, which is shifted off Γ, lacks the crystal's symmetry. For 107 bulk crystals with that warning, the HSE06 gaps were within 0.1 eV of VASP's. Its effect on the slabs is untested.", "warnings": ["Only those faces of Si₃N₄ that have small cells were tried, so it may have one of lower energy.", "Nothing tests how far the two crystals would react in time, or whether this interface could be grown. Other faces, endings or oxygen contents can give very different values."], "caution": "Some of these results are doubtful; see the notes after them.", "substrate": {"formula": "PbTe", "space_group": "Fm-3m", "lattice_lengths_A": [6.508, 6.508, 6.508], "face": "(110)", "cells_in_the_ending": 1, "outer_planes_before_relaxing": "PbTe, PbTe at 2.3 Å", "on_the_relaxed_bare_face": "each element's outermost atom lies at a depth of 0.0 Å for Te and 0.2 Å for Pb", "hse06_gap_eV": 0.2, "r2scan_rvv10_gap_without_spin_orbit_coupling_eV": 1.03, "spin_orbit_coupling_included": true, "bare_ionisation_energy_eV": 4.75, "bare_electron_affinity_eV": 4.55}, "film": {"formula": "Si3N4", "space_group": "P31c", "lattice_lengths_A": [7.744, 7.744, 5.614], "face": "(10-10)", "cells_in_the_ending": 1, "outer_planes_before_relaxing": "Si, SiN at 0.7 Å, N₄ at 1.2 Å, Si at 1.7 Å (the cut goes through a plane of Si₂, and leaves it partly filled, with Si)", "on_the_relaxed_bare_face": "each element's outermost atom lies at a depth of 0.0 Å for Si and 0.2 Å for N", "note": "The lattice lengths are the unstrained crystal's, and the bare levels the strained film's.", "hse06_gap_eV": 6.14, "r2scan_rvv10_gap_without_spin_orbit_coupling_eV": 5.31, "spin_orbit_coupling_included": false, "bare_ionisation_energy_eV": 6.73, "bare_electron_affinity_eV": 0.59}, "fit": "2 cells of Si₃N₄(10-10) on 3 of PbTe(110), with [1-210] along [1-1-2], in 89.8 Å² and 228 atoms; the film is strained by +2.9% and +0.4% in the plane and −1.1% along its normal", "values": {"valence_offset_eV": -1.88, "conduction_offset_eV": 4.06, "work_of_separation_J_per_m2": 1.21, "shortest_distance_across_A": 2.24, "interface_dipole_eV": 0.1, "alignment": "straddling (type I), with the lower conduction edge in PbTe and the higher valence edge in PbTe"}, "standard_errors": {}, "definitions": {"valence_offset_eV": "The film's valence edge less the substrate's.", "conduction_offset_eV": "The film's conduction edge less the substrate's.", "work_of_separation_J_per_m2": "The energy to part the interface into two relaxed slabs, with the film still strained.", "shortest_distance_across_A": "The shortest distance between an atom of the substrate and one of the film.", "interface_dipole_eV": "How far joining raises the film's levels against the substrate's, from where a common vacuum level puts them."}, "search": ["the learned potential PET-MAD, with D3's dispersion, relaxed 32 placings of 2 pairs of endings, and has a work of separation of 1.32 J/m² for this one", "PbTe ends, before relaxing and in one cell of its face, in PbTe, PbTe at 2.3 Å", "Si₃N₄ ends, before relaxing and in one cell of its face, in Si, SiN at 0.7 Å, N₄ at 1.2 Å, Si at 1.7 Å (the cut goes through a plane of Si₂, and leaves it partly filled, with Si)"], "other_endings": ["in the same DFT with Si₃N₄ ending in N₂, Si₂N at 0.5 Å, Si at 1.1 Å, Si at 1.7 Å (the cut goes through a plane of N₄, and leaves it partly filled, with N₂), which ranks 0.85 J/m² behind: valence offset −1.98 eV, conduction offset +3.97 eV, dipole +2.24 eV and work of separation 0.88 J/m², with a bare ionisation energy of 8.97 eV for Si₃N₄ and N–Te nearest across (its joined cell's furthest atom, of N, moved 1.57 Å; less sure, for states deep in a bare slab's gap, a rearranged joined cell, a rearranged bare slab and the start of a reaction or of mixing)"], "bonding": "shortest distance across 2.24 Å (N–Pb, the film's atom first); contacts within 1.17 times their covalent radii and 0.7 Å of both atoms' shortest: N–Pb 3.3 per nm² at 2.24–2.33 Å, Si–Te 2.2 per nm² at 2.45–2.54 Å, Si–Pb 1.1 per nm² at 2.72 Å", "structure": {"cell_A": [[4.602, 6.508, 0.0], [-9.203, 6.508, 0.0], [0.0, 0.0, 56.0]], "symbols": "Pb Te Pb Te Pb Te Pb Te Pb Te Pb Te Pb Te Pb Te Pb Te Pb Te Pb Te Pb Te Pb Te Pb Te Pb Te Pb Te Pb Te Pb Te Pb Te Pb Te Pb Te Pb Te Pb Te Pb Te Pb Te Pb Te Pb Te Pb Te Pb Te Pb Te Si Si N N N N N Si Si Si Si N N N N N N Si Si Si Si N N N N N Si Si Si Si N N N N N Si Si Si Si N N N N N N Si Si Si Si N N N N N Si Si Si Si N N N N N Si Si Si Si N N N N N N Si Si Si Si N N N N N Si Si Si Si N N N N N Si Si Si Si N N N N N N Si Si Si Si N N N N N Si Si Si Si N N N N N Si Si Si Si N N N N N N Si Si Si Si N N N N N Si Si Si Si N N N N N Si Si Si Si N N N N N N Si Si Si Si N N N N N Si Si", "substrate_atoms": 60, "positions_from_the_learned_potential_A": [[-2.3, 9.92, 7.18], [-6.9, 6.44, 7.0], [-4.6, 6.51, 9.11], [-4.6, 9.74, 9.23], [-2.3, 9.76, 11.64], [-6.9, 6.51, 11.64], [-4.6, 13.02, 13.94], [-4.6, 9.76, 13.94], [-2.3, 9.76, 16.24], [-2.3, 6.51, 16.24], [-4.6, 6.51, 18.54], [-4.6, 9.76, 18.54], [-2.3, 9.76, 20.84], [-6.9, 6.51, 20.84], [-4.6, 6.51, 23.14], [-4.6, 9.76, 23.14], [-2.27, 9.73, 25.4], [-2.28, 6.5, 25.35], [-4.49, 6.45, 27.38], [-4.7, 9.6, 27.71], [2.3, 3.42, 7.18], [2.3, 6.44, 7.0], [-4.6, 13.01, 9.11], [-0.0, 3.23, 9.23], [-6.9, 9.76, 11.64], [2.3, 6.51, 11.64], [0.0, 6.51, 13.94], [0.0, 3.25, 13.94], [-6.9, 9.76, 16.24], [-6.9, 6.51, 16.24], [0.0, 0.0, 18.54], [-0.0, 3.25, 18.54], [-6.9, 9.76, 20.84], [2.3, 6.51, 20.84], [0.0, 0.0, 23.14], [0.0, 3.25, 23.14], [2.16, 3.3, 25.6], [-6.96, 6.49, 25.4], [-4.06, 12.4, 29.29], [-0.05, 3.87, 27.7], [-2.3, 3.42, 7.18], [-2.3, 6.44, 7.0], [-0.0, 6.51, 9.11], [-0.0, 9.74, 9.23], [-2.3, 3.25, 11.64], [-2.3, 6.51, 11.64], [-4.6, 6.51, 13.94], [-0.0, 9.76, 13.94], [-2.3, 3.25, 16.24], [2.3, 6.51, 16.24], [-0.0, 6.51, 18.54], [-4.6, 3.25, 18.54], [-2.3, 3.25, 20.84], [-2.3, 6.51, 20.84], [-0.0, 6.51, 23.14], [-0.0, 9.76, 23.14], [-2.41, 3.13, 25.47], [2.32, 6.51, 25.32], [1.57, 7.93, 29.07], [-4.67, 3.33, 27.57], [-6.16, 8.17, 49.0], [1.57, 4.67, 48.38], [-0.04, 4.22, 48.86], [-6.73, 9.63, 48.55], [2.12, 6.13, 48.73], [-2.4, 3.51, 48.55], [-0.42, 1.34, 48.19], [-0.85, 2.92, 47.94], [-8.31, 7.07, 47.44], [-6.66, 9.51, 46.73], [3.03, 6.69, 47.47], [-4.7, 12.33, 46.78], [1.73, 4.47, 46.58], [-0.71, 3.32, 46.28], [-7.56, 8.13, 46.27], [-0.42, 6.19, 46.28], [2.18, 7.58, 46.15], [-4.17, 10.95, 45.87], [0.25, 4.66, 45.76], [-1.47, 2.2, 45.22], [-7.76, 7.89, 44.59], [-2.58, 3.06, 44.2], [-0.25, 1.48, 44.22], [-4.57, 10.93, 44.13], [0.24, 4.78, 44.04], [-6.96, 9.2, 43.73], [-5.24, 9.44, 43.49], [-3.52, 11.88, 43.12], [1.09, 3.75, 42.92], [-0.64, 1.31, 42.55], [2.24, 7.58, 42.31], [-8.96, 6.4, 42.0], [0.04, 2.79, 41.91], [-0.22, 6.37, 41.81], [2.02, 4.69, 41.78], [1.47, 6.28, 41.4], [-6.03, 10.32, 40.8], [-4.29, 12.78, 40.27], [0.44, 2.78, 40.22], [-7.02, 9.09, 40.01], [-0.36, 1.29, 39.72], [1.65, 6.55, 39.7], [-5.25, 11.44, 39.7], [-2.66, 2.92, 39.68], [-0.12, 4.21, 39.39], [-6.46, 7.66, 39.18], [2.61, 7.9, 39.14], [0.87, 5.44, 38.6], [-5.43, 11.17, 38.0], [-0.28, 6.31, 37.62], [2.08, 4.75, 37.59], [-6.87, 7.67, 37.5], [-2.06, 1.52, 37.41], [-4.66, 12.46, 37.1], [-7.54, 6.19, 36.86], [-5.82, 8.62, 36.48], [3.39, 7.0, 36.29], [1.66, 4.56, 35.91], [-0.06, 4.32, 35.67], [-6.65, 9.66, 35.38], [2.34, 6.06, 35.26], [-2.54, 3.1, 35.18], [-0.27, 1.43, 35.17], [-0.84, 3.01, 34.81], [-8.33, 7.08, 34.16], [-6.56, 9.55, 33.66], [2.75, 6.06, 33.56], [-4.71, 12.37, 33.32], [1.94, 4.56, 33.13], [-0.63, 3.26, 33.14], [-7.52, 8.22, 33.1], [-0.52, 6.1, 32.81], [2.27, 7.45, 32.63], [-4.15, 10.94, 32.44], [0.32, 4.6, 32.61], [-1.33, 2.21, 31.96], [-7.66, 7.92, 31.4], [-2.74, 2.93, 31.2], [-0.07, 1.87, 30.83], [-4.68, 10.87, 30.81], [0.19, 4.68, 30.88], [-6.97, 9.18, 30.4], [-5.27, 9.4, 30.19], [0.65, 3.29, 29.99], [-1.56, 4.92, 49.0], [-3.03, 7.92, 48.38], [-4.64, 7.47, 48.86], [-2.13, 6.38, 48.55], [-2.48, 9.39, 48.73], [-7.01, 6.77, 48.55], [-5.03, 4.6, 48.19], [-5.45, 6.17, 47.94], [-3.71, 3.82, 47.44], [-2.06, 6.26, 46.73], [-1.58, 9.94, 47.47], [-0.1, 9.08, 46.78], [-2.88, 7.72, 46.58], [-5.31, 6.57, 46.28], [-2.96, 4.88, 46.27], [-5.02, 9.44, 46.28], [-2.42, 10.84, 46.15], [0.43, 7.7, 45.87], [-4.35, 7.91, 45.76], [-6.07, 5.45, 45.22], [-3.16, 4.64, 44.59], [-7.18, 6.32, 44.2], [-4.85, 4.73, 44.22], [0.03, 7.67, 44.13], [-4.36, 8.03, 44.04], [-2.36, 5.95, 43.73], [-0.64, 6.19, 43.49], [1.09, 8.62, 43.12], [-3.51, 7.0, 42.92], [-5.24, 4.56, 42.55], [-2.36, 10.83, 42.31], [-4.36, 3.15, 42.0], [-4.57, 6.05, 41.91], [-4.82, 9.62, 41.81], [-2.58, 7.94, 41.78], [-3.13, 9.54, 41.4], [-1.43, 7.07, 40.8], [0.31, 9.53, 40.27], [-4.16, 6.03, 40.22], [-2.42, 5.84, 40.01], [-4.96, 4.55, 39.72], [-2.95, 9.8, 39.7], [-0.65, 8.18, 39.7], [-7.26, 6.17, 39.68], [-4.72, 7.46, 39.39], [-1.86, 4.41, 39.18], [-1.99, 11.15, 39.14], [-3.74, 8.69, 38.6], [-0.83, 7.91, 38.0], [-4.88, 9.57, 37.62], [-2.52, 8.0, 37.59], [-2.27, 4.42, 37.5], [-6.66, 4.78, 37.41], [-0.06, 9.2, 37.1], [-2.94, 2.93, 36.86], [-1.21, 5.37, 36.48], [-1.21, 10.25, 36.29], [-2.94, 7.82, 35.91], [-4.66, 7.58, 35.67], [-2.03, 6.41, 35.35], [-2.23, 9.28, 35.24], [-7.14, 6.36, 35.18], [-4.88, 4.7, 35.18], [-5.44, 6.29, 34.77], [-3.75, 3.84, 34.19], [-2.02, 6.28, 33.63], [-1.84, 9.29, 33.53], [-0.1, 9.18, 33.26], [-2.68, 7.8, 33.08], [-5.28, 6.57, 33.09], [-2.98, 4.92, 33.12], [-4.94, 9.47, 33.08], [-2.4, 10.71, 32.66], [0.76, 8.23, 32.06], [-4.33, 7.93, 32.57], [-6.07, 5.49, 31.9], [-3.19, 4.57, 31.44], [-7.2, 6.37, 31.0], [-4.74, 5.09, 30.87], [-0.03, 7.61, 30.67], [-4.43, 7.98, 30.82], [-2.37, 5.83, 30.55], [-0.75, 6.15, 31.0], [-3.95, 6.49, 30.08]], "relaxed_positions_A": [[-2.3, 9.92, 7.18], [-6.9, 6.44, 7.0], [-4.6, 6.51, 9.11], [-4.6, 9.74, 9.23], [-2.3, 9.76, 11.64], [-6.9, 6.51, 11.64], [-4.6, 13.02, 13.94], [-4.6, 9.76, 13.94], [-2.3, 9.76, 16.24], [-2.3, 6.51, 16.24], [-4.6, 6.51, 18.54], [-4.6, 9.76, 18.54], [-2.3, 9.76, 20.84], [-6.9, 6.51, 20.84], [-4.6, 6.51, 23.14], [-4.6, 9.76, 23.14], [-2.27, 9.72, 25.33], [-2.29, 6.5, 25.45], [-4.44, 6.4, 27.39], [-4.69, 9.59, 27.65], [2.3, 3.42, 7.18], [2.3, 6.44, 7.0], [-4.6, 13.01, 9.11], [-0.0, 3.23, 9.23], [-6.9, 9.76, 11.64], [2.3, 6.51, 11.64], [0.0, 6.51, 13.94], [0.0, 3.25, 13.94], [-6.9, 9.76, 16.24], [-6.9, 6.51, 16.24], [0.0, 0.0, 18.54], [0.0, 3.25, 18.54], [-6.9, 9.76, 20.84], [2.3, 6.51, 20.84], [0.0, 0.0, 23.14], [0.0, 3.25, 23.14], [2.18, 3.34, 25.54], [-6.83, 6.48, 25.7], [-4.08, 12.41, 29.23], [-0.06, 3.8, 27.65], [-2.3, 3.42, 7.18], [-2.3, 6.44, 7.0], [-0.0, 6.51, 9.11], [-0.0, 9.74, 9.23], [-2.3, 3.25, 11.64], [-2.3, 6.51, 11.64], [-4.6, 6.51, 13.94], [0.0, 9.76, 13.94], [-2.3, 3.25, 16.24], [2.3, 6.51, 16.24], [0.0, 6.51, 18.54], [-4.6, 3.25, 18.54], [-2.3, 3.25, 20.84], [-2.3, 6.51, 20.84], [0.0, 6.51, 23.14], [0.0, 9.76, 23.14], [-2.44, 3.11, 25.41], [2.33, 6.52, 25.35], [1.63, 7.98, 28.99], [-4.73, 3.35, 27.58], [-6.15, 8.17, 48.96], [1.58, 4.67, 48.34], [-0.03, 4.21, 48.83], [-6.72, 9.63, 48.52], [2.13, 6.13, 48.7], [-2.39, 3.51, 48.52], [-0.41, 1.34, 48.15], [-0.84, 2.91, 47.91], [-8.3, 7.07, 47.4], [-6.65, 9.51, 46.69], [3.04, 6.68, 47.43], [-4.69, 12.33, 46.75], [1.74, 4.46, 46.54], [-0.69, 3.31, 46.24], [-7.54, 8.13, 46.23], [-0.41, 6.18, 46.24], [2.19, 7.58, 46.12], [-4.16, 10.95, 45.83], [0.26, 4.65, 45.72], [-1.45, 2.2, 45.18], [-7.75, 7.89, 44.55], [-2.57, 3.06, 44.17], [-0.24, 1.48, 44.18], [-4.56, 10.92, 44.1], [0.26, 4.77, 44.01], [-6.95, 9.2, 43.7], [-5.22, 9.44, 43.45], [-3.5, 11.87, 43.08], [1.1, 3.74, 42.88], [-0.62, 1.3, 42.51], [2.26, 7.57, 42.27], [-8.95, 6.4, 41.96], [0.05, 2.79, 41.87], [-0.21, 6.37, 41.77], [2.04, 4.68, 41.75], [1.48, 6.28, 41.37], [-6.02, 10.32, 40.76], [-4.28, 12.78, 40.23], [0.46, 2.77, 40.19], [-7.01, 9.09, 39.97], [-0.35, 1.29, 39.68], [1.67, 6.55, 39.66], [-5.23, 11.43, 39.67], [-2.65, 2.91, 39.64], [-0.11, 4.2, 39.36], [-6.45, 7.66, 39.14], [2.63, 7.9, 39.1], [0.88, 5.44, 38.57], [-5.42, 11.16, 37.96], [-0.27, 6.31, 37.58], [2.09, 4.74, 37.55], [-6.86, 7.67, 37.46], [-2.04, 1.52, 37.37], [-4.65, 12.45, 37.06], [-7.53, 6.18, 36.82], [-5.8, 8.62, 36.45], [3.4, 7.0, 36.25], [1.68, 4.56, 35.87], [-0.05, 4.32, 35.63], [-6.64, 9.66, 35.34], [2.36, 6.04, 35.22], [-2.53, 3.1, 35.14], [-0.26, 1.42, 35.12], [-0.83, 3.01, 34.77], [-8.32, 7.07, 34.11], [-6.56, 9.55, 33.62], [2.76, 6.06, 33.52], [-4.7, 12.37, 33.27], [1.95, 4.56, 33.09], [-0.61, 3.26, 33.1], [-7.51, 8.21, 33.06], [-0.52, 6.1, 32.75], [2.28, 7.45, 32.58], [-4.14, 10.94, 32.39], [0.33, 4.59, 32.56], [-1.31, 2.21, 31.91], [-7.64, 7.92, 31.35], [-2.72, 2.93, 31.15], [-0.06, 1.86, 30.78], [-4.65, 10.86, 30.75], [0.2, 4.67, 30.83], [-6.95, 9.18, 30.35], [-5.26, 9.41, 30.13], [0.67, 3.29, 29.94], [-1.55, 4.91, 48.96], [-3.02, 7.92, 48.34], [-4.63, 7.47, 48.83], [-2.12, 6.38, 48.52], [-2.47, 9.38, 48.7], [-6.99, 6.76, 48.52], [-5.01, 4.59, 48.15], [-5.44, 6.17, 47.91], [-3.69, 3.82, 47.4], [-2.05, 6.25, 46.69], [-1.56, 9.94, 47.43], [-0.09, 9.07, 46.75], [-2.86, 7.72, 46.54], [-5.29, 6.57, 46.24], [-2.94, 4.88, 46.23], [-5.01, 9.44, 46.24], [-2.41, 10.83, 46.12], [0.44, 7.69, 45.83], [-4.34, 7.91, 45.72], [-6.05, 5.45, 45.18], [-3.14, 4.63, 44.55], [-7.17, 6.31, 44.17], [-4.84, 4.73, 44.18], [0.04, 7.67, 44.1], [-4.34, 8.03, 44.01], [-2.35, 5.94, 43.7], [-0.62, 6.18, 43.45], [1.1, 8.62, 43.08], [-3.5, 7.0, 42.88], [-5.22, 4.56, 42.51], [-2.35, 10.83, 42.27], [-4.34, 3.14, 41.96], [-4.55, 6.04, 41.87], [-4.81, 9.62, 41.77], [-2.56, 7.94, 41.75], [-3.12, 9.53, 41.37], [-1.42, 7.06, 40.76], [0.33, 9.53, 40.23], [-4.15, 6.03, 40.19], [-2.41, 5.84, 39.97], [-4.95, 4.54, 39.68], [-2.93, 9.8, 39.66], [-0.63, 8.18, 39.67], [-7.25, 6.17, 39.64], [-4.71, 7.46, 39.36], [-1.85, 4.4, 39.14], [-1.98, 11.15, 39.1], [-3.72, 8.69, 38.57], [-0.82, 7.91, 37.96], [-4.87, 9.56, 37.58], [-2.51, 8.0, 37.55], [-2.26, 4.42, 37.46], [-6.64, 4.77, 37.37], [-0.05, 9.2, 37.06], [-2.92, 2.93, 36.82], [-1.2, 5.37, 36.45], [-1.2, 10.25, 36.25], [-2.92, 7.81, 35.87], [-4.65, 7.57, 35.63], [-2.02, 6.4, 35.31], [-2.2, 9.27, 35.2], [-7.12, 6.36, 35.14], [-4.87, 4.69, 35.13], [-5.43, 6.28, 34.73], [-3.74, 3.83, 34.14], [-2.01, 6.28, 33.57], [-1.83, 9.29, 33.49], [-0.08, 9.18, 33.19], [-2.67, 7.81, 33.02], [-5.26, 6.57, 33.04], [-2.97, 4.92, 33.07], [-4.93, 9.47, 33.03], [-2.39, 10.7, 32.61], [0.78, 8.22, 32.0], [-4.32, 7.93, 32.52], [-6.06, 5.49, 31.85], [-3.17, 4.57, 31.39], [-7.19, 6.38, 30.95], [-4.72, 5.1, 30.81], [0.01, 7.61, 30.6], [-4.42, 7.98, 30.75], [-2.36, 5.83, 30.47], [-0.73, 6.15, 30.94], [-3.93, 6.48, 30.07]], "largest_force_eV_per_A": 0.059}, "notes_on_the_results": {"warnings": ["Spin–orbit coupling may close or invert PbTe's gap, so its edges may be out by a few tenths of an eV.", "Alone, the slab of Si₃N₄ has states deep in its gap, as a face that isn't fully reconstructed does. Its bare levels, the dipole and the work may therefore be far from a real surface's, and so may the line-up where the crystals hardly bond.", "The joined cell has rearranged, moving an atom of Pb in PbTe by 2.5 Å, and another search could end elsewhere.", "The crystals have begun to react or mix, and the values include that. These atoms have lost at least half of their shortest bonds to their own crystal, and are bonded to the other: 1 Pb of PbTe (from Te to N).", "The comparison with measurements had no search of the whole zone, and took every spin–orbit shift from r²SCAN, so it doesn't test how the edges of PbTe are found here."]}, "run_times": ["structure search with the learned potential PET-MAD and D3 (228 atoms): 823 s on 16 vCPUs (Intel Xeon).", "r²SCAN+rVV10 potentials and edges of a bulk crystal in our DFT code, 2 runs (2 to 28 atoms): 8 s each on 16 vCPUs (AMD EPYC, Intel Xeon).", "HSE06 band edges of a bulk crystal in our DFT code, 2 runs (2 to 28 atoms): 7 to 12 s each on 16 vCPUs (AMD EPYC).", "r²SCAN+rVV10 relaxation of a slab in our DFT code, 5 runs (60 to 228 atoms): 78 to 1,353 s each on 16 vCPUs (Intel Xeon).", "r²SCAN+rVV10 single point of a slab in our DFT code, 5 runs (60 to 228 atoms): 73 to 443 s each on 16 vCPUs (Intel Xeon).", "HSE06 band edges of PbTe, at listed points and over the zone, in our DFT code (2 atoms): 8 s on 16 vCPUs (AMD EPYC).", "HSE06 band edges of PbTe over the zone, without and with spin–orbit coupling, each started from r²SCAN, in our DFT code (2 atoms): 23 s on 16 vCPUs (Intel Xeon).", "HSE06 band edges of Si₃N₄, at listed points and over the zone, in our DFT code (28 atoms): 23 s on 16 vCPUs (AMD EPYC)."]}